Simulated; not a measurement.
{"formula": "MgHfPt", "space_group": "Pnma", "property": "plasma frequency and Fermi velocity", "method": {"name": "r²SCAN", "program": "The DFT code and BoltzTraP2 26.3.1", "known_error": "In our tests on 28 metals, its plasma frequencies missed the measured ones by 13% in the median and were mostly too high, most of all in the magnets Fe and FeSn, at 1.7 and 2.6 times the measured."}, "notes": ["BoltzTraP2 interpolated the bands from 2717 irreducible k-points. The sums over the Fermi surface are at 300 K, without spin–orbit coupling. The plasma frequency is Drude's, unscreened. All electrons are taken to have one mean free path λ, which isn't calculated. Correlations that make electrons heavier are left out."], "values": {"plasma_frequency_eV": 3.29, "rms_fermi_velocity_1e5_m_per_s": 4.28, "resistivity_times_mean_free_path_1e-16_ohm_m2": 20.9, "lowest_plasma_frequency_eV": 3.02, "highest_plasma_frequency_eV": 3.47, "resistivity_times_mean_free_path_along_best_axis_1e-16_ohm_m2": 18.8, "resistivity_times_mean_free_path_along_worst_axis_1e-16_ohm_m2": 24.7}, "structure": {"cell": {"a": 5.951, "b": 4.636, "c": 8.181}, "sites": [["Mg", "4c", 0.0163, 0.25, 0.2149], ["Hf", "4c", 0.1842, 0.25, 0.5818], ["Pt", "4c", 0.2415, 0.25, 0.9147]], "relaxed_in": "r²SCAN", "starting_structure": "a guess, made by putting other elements into another crystal's structure, and relaxing or resizing it with learned potentials"}, "ground_state": {"method": "r²SCAN", "program": "dft", "energy_above_hull_meV_per_atom": 0, "magnetic_order": "none"}, "notes_on_the_results": {"notes": ["The plasma frequency is 3.47 eV along b, 3.38 along c and 3.02 along a, with a root mean square of 3.29. On their own k-mesh, these sums have 0.43 states per eV and atom at the Fermi level.", "The resistivity times λ is 18.8 × 10⁻¹⁶ Ω m² along b, 20.2 along c and 24.7 along a, with a harmonic mean of 20.9."]}, "run_times": {"this_property": ["r²SCAN single point with band energies, 11 runs (12 atoms, 210 k-points): from 12 s (bands at 72 k-points) to 46 s (bands at 1,074 k-points) on 16 vCPUs (AMD EPYC), summing to 5.3 min.", "BoltzTraP2, band interpolation and Boltzmann transport, 5 runs (12 atoms, 6 bands): from 3 s (72 irreducible k-points) to 38 s (2,717 irreducible k-points) on 4 vCPUs (Intel Xeon), summing to 55 s.", "Together these used 88 vCPU-minutes."]}}